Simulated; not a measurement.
{"formula": "Na2MnGe2S6", "space_group": "Cc", "property": "effective masses", "method": {"name": "r²SCAN without spin–orbit coupling or phonons, as the bare bands' conductivity masses, averaged over each edge's carriers at 300 K", "program": "The DFT code and BoltzTraP2 26.3.1", "known_error": "We have no test on magnets or on bands as narrow as its holes', whose masses depend strongly on the functional, and whose real carriers often hop as small polarons."}, "notes": ["A carrier's mass is the harmonic mean over directions.", "The distance to the next band is the least at one k-point, among the states within 0.1 eV of the edge.", "The moments are held in their order, which a real crystal may have lost at 300 K. Another order, even of nearly the same energy, can halve or double a heavy mass.", "The remaining notes are on the crystal's structure and ground state.", "r²SCAN can choose the wrong magnetic order, or give one to a crystal that really has none."], "caution": "Some of these results are doubtful; see the notes after them.", "structure": {"cell": {"a": 7.301, "b": 12.51, "c": 11.58, "beta": 99.36}, "sites": [["Na", "4a", 0, 0.0064, 0], ["Na", "4a", 0.1147, 0.3005, 0.6343], ["Mn", "4a", 0.1729, 0.2476, 0.2906], ["Ge", "4a", 0.0462, 0.3594, 0.0129], ["Ge", "4a", 0.3691, 0.0229, 0.764], ["S", "4a", 0.1089, 0.059, 0.2761], ["S", "4a", 0.1269, 0.4319, 0.8497], ["S", "4a", 0.3033, 0.3364, 0.1356], ["S", "4a", 0.3675, 0.2813, 0.4766], ["S", "4a", 0.3684, 0.1898, 0.8134], ["S", "4a", 0.3942, 0.0022, 0.0733]], "relaxed_in": "r²SCAN", "starting_structure": "a guess, made by putting other elements into another crystal's structure, and relaxing or resizing it with learned potentials"}, "values": {"electron_mass_mₑ": 0.88, "electron_masses_by_direction_mₑ": {"along b": 0.48, "at 7° from a": 0.82, "at 7° from the normal to the ab plane": 9.3}, "electron_density_of_states_mass_mₑ": 2.0, "effective_density_of_conduction_states_at_300_K_per_cm3": 7.1e+19, "distance_to_the_next_conduction_band_of_its_spin_eV": 0.0, "hole_mass_mₑ": 6.4, "hole_masses_by_direction_mₑ": {"at 18° from the normal to the ab plane": 3.8, "along b": 9.7, "at 18° from a": 10}, "hole_density_of_states_mass_mₑ": 5.3, "effective_density_of_valence_states_at_300_K_per_cm3": 3e+20, "distance_to_the_next_valence_band_of_its_spin_eV": 0.0}, "ground_state": {"method": "r²SCAN", "program": "dft", "energy_above_hull_meV_per_atom": 1, "magnetic_order": "antiferromagnetic"}, "notes_on_the_results": {"notes": ["HSE06 puts a band edge in another valley, so the masses may differ from these.", "The magnetic cell is twice as large as the crystal's primitive cell. That folds the bands, so the next band can be the same one, brought from another wavevector.", "The remaining notes are on the crystal's structure and ground state.", "Without a U, the gap in r²SCAN of a compound with moments on an open d shell can be several times too narrow."]}, "run_times": {"this_property": ["r²SCAN single point with band energies, 9 runs (44 atoms, 48 k-points, spin-polarised): from 61 s (bands at 1 k-point) to 12 min (bands at 257 k-points) on 16 vCPUs (Intel Xeon), summing to 67 min.", "BoltzTraP2, band interpolation and Boltzmann transport (44 atoms, 22 bands, 462 irreducible k-points): 11 s on 4 vCPUs (AMD EPYC).", "Together these used 18 vCPU-hours."]}}